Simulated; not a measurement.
{"material": "Fd-3m Ca₂Ta₂O₇(110) on F-43m GaP(110)", "family": "junctions of semiconductors and insulators", "design": {"substrate": "GaP", "film": "Ca2Ta2O7", "fit": 1}, "method": "One abrupt interface between two stoichiometric slabs in vacuum, at 0 K, with the film strained to the substrate. Indices are on the axes of each space group's standard setting. Each crystal was relaxed beforehand in r²SCAN+rVV10 in VASP. The learned potential PET-MAD ranked its faces and endings, and with D3 chose the arrangement, and but for magnetic metals and some other magnets set the film's thinning and inner displacements and each slab's far face, which DFT holds as they are. r²SCAN+rVV10 in our DFT code (PAW, 480 eV, dipole correction) relaxed up to 6 Å on each side of the interface, and the same atoms of each slab alone, for up to three pairs of endings. The values are those of the pair with the highest work of separation less the cost of its two cuts, which is the potential's less what the bare slabs gain in DFT. Band edges are those of the unstrained bulk crystals in HSE06, plus any spin–orbit shift from r²SCAN in VASP, lined up by the atoms' potentials in each slab's middle, and followed to the interface along any field there.", "check_against_measurements": {"summary": "The valence offsets were compared with published measurements on 103 pairs, whatever face was measured, and the conduction offsets on 40, many of them derived from measured gaps. They were 0.91 and 0.93 eV off (root mean square). Half of the valence offsets were within 0.38 eV, but 19 missed by over 1 eV, and the worst by 3.9 eV. Sorted afterwards, those with a face that is said to be made neutral by a partly filled plane, or with a warning of a field, did no better than predicting no change, and those with a gap of over 6 eV were about 1.2 eV off. The work and the dipole are unchecked. About a fifth of the library was added after this comparison: most of its magnets, ordered alloys and semimetals, every crystal of over 24 atoms, and those with Pr, Nd or a noble gas.", "properties": {"valence offset": {"bar": "missed, with a mean error in a change of 0.92 eV, against a bar of 0.35 and 1.76 for predicting no change", "least_change_taken_as_resolved": "0.95 eV"}, "conduction offset": {"bar": "missed, with a mean error in a change of 0.70 eV, against a bar of 0.35 and 1.42 for predicting no change", "least_change_taken_as_resolved": "0.95 eV"}}}, "known_limit": "Our DFT code often warns that a k-mesh, which is shifted off Γ, lacks the crystal's symmetry. For 107 bulk crystals with that warning, the HSE06 gaps were within 0.1 eV of VASP's. Its effect on the slabs is untested.", "warnings": ["Nothing tests how far the two crystals would react in time, or whether this interface could be grown. Other faces, endings or oxygen contents can give very different values."], "caution": "Some of these results are doubtful; see the notes after them.", "substrate": {"formula": "GaP", "space_group": "F-43m", "lattice_lengths_A": [5.434, 5.434, 5.434], "face": "(110)", "cells_in_the_ending": 1, "outer_planes_before_relaxing": "GaP, GaP at 1.9 Å", "on_the_relaxed_bare_face": "each element's outermost atom lies at a depth of 0.0 Å for P and 0.6 Å for Ga", "hse06_gap_eV": 2.21, "r2scan_rvv10_gap_without_spin_orbit_coupling_eV": 1.79, "spin_orbit_coupling_included": true, "bare_ionisation_energy_eV": 5.75, "bare_electron_affinity_eV": 3.53}, "film": {"formula": "Ca2Ta2O7", "space_group": "Fd-3m", "lattice_lengths_A": [10.412, 10.412, 10.412], "face": "(110)", "cells_in_the_ending": 1, "outer_planes_before_relaxing": "O₂, CaTa at 0.4 Å, O₂ at 0.8 Å, Ca₂Ta₂O₆ at 2.3 Å (the cut goes through a plane of O₄, and leaves it partly filled, with O₂)", "on_the_relaxed_bare_face": "each element's outermost atom lies at a depth of 0.0 Å for O, 0.8 Å for Ta and 0.9 Å for Ca", "note": "The lattice lengths are the unstrained crystal's, and the bare levels the strained film's.", "hse06_gap_eV": 3.71, "r2scan_rvv10_gap_without_spin_orbit_coupling_eV": 2.78, "spin_orbit_coupling_included": true, "bare_ionisation_energy_eV": 6.51, "bare_electron_affinity_eV": 2.8}, "fit": "1 cell of Ca₂Ta₂O₇(110) on 4 of GaP(110), with [1-10] along [1-10], in 83.5 Å² and 190 atoms; the film is strained by +4.4% and +4.4% in the plane and −2.1% along its normal", "values": {"valence_offset_eV": -1.64, "conduction_offset_eV": -0.14, "work_of_separation_J_per_m2": 0.86, "shortest_distance_across_A": 1.96, "interface_dipole_eV": -0.88, "alignment": "between types I and II, as the two conduction edges are nearly level"}, "standard_errors": {}, "definitions": {"valence_offset_eV": "The film's valence edge less the substrate's.", "conduction_offset_eV": "The film's conduction edge less the substrate's.", "work_of_separation_J_per_m2": "The energy to part the interface into two relaxed slabs, with the film still strained.", "shortest_distance_across_A": "The shortest distance between an atom of the substrate and one of the film.", "interface_dipole_eV": "How far joining raises the film's levels against the substrate's, from where a common vacuum level puts them."}, "search": ["the learned potential PET-MAD, with D3's dispersion, relaxed 32 placings, and has a work of separation of 0.83 J/m² for this one", "GaP ends, before relaxing and in one cell of its face, in GaP, GaP at 1.9 Å", "Ca₂Ta₂O₇ ends, before relaxing and in one cell of its face, in O₂, CaTa at 0.4 Å, O₂ at 0.8 Å, Ca₂Ta₂O₆ at 2.3 Å (the cut goes through a plane of O₄, and leaves it partly filled, with O₂)"], "other_endings": [], "bonding": "shortest distance across 1.96 Å (O–Ga, the film's atom first); contacts within 1.17 times their covalent radii and 0.7 Å of both atoms' shortest: O–Ga 2.4 per nm² at 1.96–1.97 Å, Ta–P 1.2 per nm² at 2.70 Å, Ca–P 1.2 per nm² at 2.96 Å", "structure": {"cell_A": [[7.685, 0.0, 0.0], [0.0, 10.869, 0.0], [0.0, 0.0, 51.2]], "symbols": "Ga P Ga P Ga P Ga P Ga P Ga P Ga P Ga P Ga P Ga P Ga P Ga P Ga P Ga P Ga P Ga P Ga P Ga P Ga P Ga P Ga P Ga P Ga P Ga P Ga P Ga P Ga P Ga P Ga P Ga P Ga P Ga P Ga P Ga P Ga P Ga P Ga P Ga P Ga P Ga P O O Ca Ta O O Ca Ca Ta Ta O O O O O O O O O O Ca Ca Ta Ta O O O O Ca Ca Ta Ta O O O O O O O O O O Ca Ca Ta Ta O O O O Ca Ca Ta Ta O O O O O O O O O O Ca Ca Ta Ta O O O O Ca Ca Ta Ta O O O O O O O O O O Ca Ca Ta Ta O O O O Ca Ca Ta Ta O O O O O O O O Ca Ta O O", "substrate_atoms": 80, "positions_from_the_learned_potential_A": [[1.92, 2.34, 7.1], [7.68, 1.2, 6.5], [7.68, 0.0, 8.55], [1.92, 4.08, 8.64], [1.92, 2.7, 10.57], [7.68, 1.34, 10.53], [0.0, 0.0, 12.46], [1.92, 4.08, 12.46], [1.92, 2.72, 14.39], [0.0, 1.36, 14.39], [0.0, 0.0, 16.31], [1.92, 4.08, 16.31], [1.92, 2.72, 18.23], [0.0, 1.36, 18.23], [7.68, 10.83, 20.14], [1.92, 4.1, 20.13], [1.92, 2.63, 21.96], [0.01, 1.3, 22.06], [0.11, 10.7, 23.95], [1.91, 3.92, 23.97], [1.92, 7.77, 7.1], [7.68, 6.64, 6.5], [7.68, 5.44, 8.55], [1.92, 9.51, 8.64], [1.92, 8.14, 10.57], [7.68, 6.77, 10.53], [0.0, 5.43, 12.46], [1.92, 9.51, 12.46], [1.92, 8.15, 14.39], [0.0, 6.79, 14.39], [0.0, 5.43, 16.31], [1.92, 9.51, 16.31], [1.92, 8.15, 18.23], [0.0, 6.79, 18.23], [7.67, 5.44, 20.13], [1.92, 9.49, 20.15], [1.92, 8.2, 22.15], [7.66, 6.85, 22.05], [7.66, 5.1, 23.52], [1.93, 9.26, 24.18], [5.76, 2.34, 7.1], [3.84, 1.2, 6.5], [3.84, 0.0, 8.55], [5.76, 4.08, 8.64], [5.77, 2.7, 10.57], [3.84, 1.34, 10.53], [3.84, 0.0, 12.46], [5.76, 4.08, 12.46], [5.76, 2.72, 14.39], [3.84, 1.36, 14.39], [3.84, 0.0, 16.31], [5.76, 4.08, 16.31], [5.76, 2.72, 18.23], [3.84, 1.36, 18.23], [3.85, 10.84, 20.14], [5.76, 4.05, 20.15], [5.76, 2.63, 22.05], [3.83, 1.3, 22.05], [3.75, 10.69, 23.94], [5.75, 3.95, 24.07], [5.76, 7.77, 7.1], [3.84, 6.64, 6.5], [3.84, 5.44, 8.55], [5.76, 9.51, 8.64], [5.77, 8.14, 10.57], [3.84, 6.77, 10.53], [3.84, 5.43, 12.46], [5.76, 9.51, 12.46], [5.76, 8.15, 14.39], [3.84, 6.79, 14.39], [3.84, 5.43, 16.31], [5.76, 9.51, 16.31], [5.76, 8.15, 18.23], [3.84, 6.79, 18.23], [3.87, 5.44, 20.13], [5.76, 9.47, 20.19], [5.77, 8.28, 22.29], [3.86, 6.85, 22.05], [3.85, 5.1, 23.52], [5.77, 9.51, 24.3], [0.45, 1.08, 44.69], [3.46, 1.08, 44.7], [5.82, 1.77, 43.99], [1.96, 1.92, 44.09], [3.33, 3.56, 43.74], [0.55, 3.55, 43.74], [3.93, 9.81, 42.24], [7.66, 9.8, 42.24], [3.8, 4.31, 42.11], [0.11, 4.32, 42.11], [5.8, 0.44, 42.32], [1.95, 8.88, 42.04], [1.95, 5.05, 41.95], [5.79, 3.82, 42.33], [1.96, 1.23, 42.32], [5.79, 8.2, 42.3], [3.48, 3.02, 40.8], [4.37, 5.94, 41.17], [7.21, 5.94, 41.17], [0.42, 3.02, 40.81], [1.95, 7.19, 40.6], [5.8, 1.67, 40.42], [1.95, 1.56, 40.43], [5.79, 7.27, 40.72], [0.5, 0.36, 40.11], [7.25, 8.56, 40.08], [4.34, 8.56, 40.08], [3.4, 0.36, 40.11], [0.03, 4.42, 38.7], [3.88, 4.42, 38.71], [0.03, 9.85, 38.7], [3.87, 9.85, 38.7], [1.95, 5.74, 38.7], [5.8, 3.09, 38.7], [5.79, 10.55, 38.7], [1.95, 9.15, 38.71], [5.8, 6.4, 38.7], [1.95, 2.43, 38.7], [7.23, 8.49, 37.32], [0.52, 0.34, 37.32], [3.39, 0.34, 37.32], [4.36, 8.49, 37.32], [5.79, 1.69, 36.9], [1.95, 7.14, 36.9], [5.79, 7.13, 36.9], [1.95, 1.7, 36.9], [4.36, 5.78, 36.48], [3.39, 3.06, 36.48], [0.52, 3.06, 36.48], [7.23, 5.78, 36.48], [3.87, 9.85, 35.1], [0.03, 9.85, 35.1], [3.87, 4.42, 35.1], [0.03, 4.42, 35.1], [5.8, 0.31, 35.1], [1.95, 8.52, 35.1], [1.95, 5.11, 35.1], [5.79, 3.72, 35.1], [1.95, 0.96, 35.1], [5.79, 7.87, 35.1], [3.39, 3.06, 33.72], [4.36, 5.77, 33.72], [7.23, 5.78, 33.72], [0.52, 3.06, 33.72], [1.95, 7.13, 33.3], [5.8, 1.7, 33.3], [1.95, 1.7, 33.3], [5.79, 7.14, 33.3], [0.52, 0.34, 32.88], [7.23, 8.49, 32.88], [4.36, 8.49, 32.87], [3.38, 0.34, 32.87], [7.67, 4.51, 31.65], [3.87, 4.47, 31.66], [0.15, 9.76, 31.55], [4.0, 9.85, 31.55], [1.95, 5.77, 31.49], [5.79, 3.15, 31.57], [5.78, 10.61, 31.52], [1.95, 9.17, 31.56], [5.8, 6.53, 31.47], [1.97, 2.38, 31.48], [7.24, 8.57, 30.13], [0.51, 0.33, 30.09], [3.4, 0.33, 30.08], [4.32, 8.56, 30.13], [5.84, 1.68, 29.84], [2.05, 7.22, 29.59], [5.79, 7.32, 29.49], [1.96, 1.51, 29.76], [4.34, 5.98, 29.08], [3.5, 3.05, 29.5], [0.41, 3.05, 29.52], [7.19, 5.95, 29.08], [3.96, 9.81, 27.93], [7.64, 9.77, 27.94], [3.9, 4.29, 28.21], [0.19, 4.35, 28.24], [5.83, 0.52, 27.9], [1.97, 8.93, 28.19], [1.96, 5.07, 28.24], [5.78, 3.84, 27.99], [1.95, 1.4, 27.82], [5.79, 8.23, 27.9], [3.39, 3.48, 26.6], [0.41, 3.43, 26.62], [5.99, 2.0, 26.32], [1.96, 2.12, 26.02], [0.47, 1.11, 25.37], [3.38, 1.09, 25.35]], "relaxed_positions_A": [[1.92, 2.34, 7.1], [7.68, 1.2, 6.5], [7.68, 0.0, 8.55], [1.92, 4.08, 8.64], [1.92, 2.7, 10.57], [7.68, 1.34, 10.53], [0.0, 0.0, 12.46], [1.92, 4.08, 12.46], [1.92, 2.72, 14.39], [0.0, 1.36, 14.39], [0.0, 0.0, 16.31], [1.92, 4.08, 16.31], [1.92, 2.72, 18.23], [0.0, 1.36, 18.23], [7.68, 10.84, 20.14], [1.92, 4.1, 20.14], [1.92, 2.65, 21.98], [0.01, 1.31, 22.07], [0.11, 10.7, 23.93], [1.91, 3.94, 24.0], [1.92, 7.77, 7.1], [7.68, 6.64, 6.5], [7.68, 5.44, 8.55], [1.92, 9.51, 8.64], [1.92, 8.14, 10.57], [7.68, 6.77, 10.53], [0.0, 5.43, 12.46], [1.92, 9.51, 12.46], [1.92, 8.15, 14.39], [0.0, 6.79, 14.39], [0.0, 5.43, 16.31], [1.92, 9.51, 16.31], [1.92, 8.15, 18.23], [0.0, 6.79, 18.23], [7.67, 5.45, 20.14], [1.92, 9.48, 20.17], [1.92, 8.2, 22.17], [7.67, 6.85, 22.07], [7.65, 5.1, 23.55], [1.93, 9.27, 24.21], [5.76, 2.34, 7.1], [3.84, 1.2, 6.5], [3.84, 0.0, 8.55], [5.76, 4.08, 8.64], [5.77, 2.7, 10.57], [3.84, 1.34, 10.53], [3.84, 0.0, 12.46], [5.76, 4.08, 12.46], [5.76, 2.72, 14.39], [3.84, 1.36, 14.39], [3.84, 0.0, 16.31], [5.76, 4.08, 16.31], [5.76, 2.72, 18.23], [3.84, 1.36, 18.23], [3.85, 10.84, 20.14], [5.77, 4.06, 20.16], [5.76, 2.65, 22.07], [3.84, 1.31, 22.06], [3.76, 10.7, 23.92], [5.76, 3.94, 24.11], [5.76, 7.77, 7.1], [3.84, 6.64, 6.5], [3.84, 5.44, 8.55], [5.76, 9.51, 8.64], [5.77, 8.14, 10.57], [3.84, 6.77, 10.53], [3.84, 5.43, 12.46], [5.76, 9.51, 12.46], [5.76, 8.15, 14.39], [3.84, 6.79, 14.39], [3.84, 5.43, 16.31], [5.76, 9.51, 16.31], [5.76, 8.15, 18.23], [3.84, 6.79, 18.23], [3.87, 5.45, 20.14], [5.76, 9.47, 20.2], [5.77, 8.29, 22.29], [3.87, 6.85, 22.07], [3.86, 5.1, 23.55], [5.77, 9.53, 24.31], [0.45, 1.09, 44.7], [3.46, 1.09, 44.7], [5.82, 1.79, 44.0], [1.96, 1.93, 44.1], [3.33, 3.57, 43.75], [0.55, 3.56, 43.75], [3.92, 9.82, 42.25], [7.65, 9.81, 42.25], [3.8, 4.32, 42.12], [0.11, 4.33, 42.12], [5.8, 0.45, 42.32], [1.95, 8.89, 42.05], [1.94, 5.06, 41.96], [5.79, 3.83, 42.34], [1.96, 1.24, 42.33], [5.79, 8.21, 42.3], [3.48, 3.03, 40.81], [4.36, 5.95, 41.18], [7.2, 5.95, 41.18], [0.42, 3.03, 40.81], [1.95, 7.2, 40.61], [5.79, 1.68, 40.43], [1.95, 1.58, 40.44], [5.79, 7.28, 40.73], [0.49, 0.37, 40.12], [7.25, 8.57, 40.08], [4.33, 8.57, 40.09], [3.4, 0.37, 40.12], [0.02, 4.43, 38.71], [3.87, 4.43, 38.71], [0.03, 9.86, 38.71], [3.87, 9.86, 38.71], [1.95, 5.76, 38.71], [5.79, 3.1, 38.71], [5.79, 10.56, 38.71], [1.95, 9.17, 38.71], [5.79, 6.41, 38.71], [1.94, 2.44, 38.71], [7.22, 8.5, 37.33], [0.51, 0.35, 37.33], [3.38, 0.35, 37.33], [4.36, 8.5, 37.33], [5.79, 1.7, 36.91], [1.95, 7.15, 36.91], [5.79, 7.14, 36.91], [1.95, 1.71, 36.91], [4.36, 5.79, 36.49], [3.38, 3.07, 36.49], [0.51, 3.07, 36.48], [7.22, 5.79, 36.48], [3.87, 9.86, 35.1], [0.03, 9.86, 35.11], [3.87, 4.43, 35.1], [0.03, 4.43, 35.1], [5.79, 0.32, 35.11], [1.95, 8.53, 35.11], [1.95, 5.12, 35.1], [5.79, 3.73, 35.11], [1.95, 0.97, 35.11], [5.79, 7.88, 35.11], [3.38, 3.07, 33.72], [4.36, 5.78, 33.72], [7.22, 5.79, 33.72], [0.51, 3.07, 33.72], [1.95, 7.14, 33.31], [5.79, 1.71, 33.31], [1.95, 1.71, 33.3], [5.79, 7.15, 33.3], [0.51, 0.35, 32.88], [7.22, 8.5, 32.88], [4.36, 8.5, 32.88], [3.38, 0.35, 32.88], [7.66, 4.53, 31.64], [3.86, 4.47, 31.65], [0.15, 9.77, 31.54], [4.0, 9.87, 31.55], [1.94, 5.77, 31.51], [5.78, 3.17, 31.59], [5.78, 10.6, 31.53], [1.95, 9.18, 31.57], [5.8, 6.53, 31.48], [1.97, 2.38, 31.49], [7.23, 8.58, 30.14], [0.52, 0.33, 30.1], [3.39, 0.33, 30.09], [4.32, 8.57, 30.14], [5.83, 1.72, 29.83], [2.04, 7.21, 29.6], [5.78, 7.32, 29.48], [1.96, 1.52, 29.75], [4.34, 5.98, 29.08], [3.5, 3.04, 29.51], [0.41, 3.05, 29.53], [7.19, 5.96, 29.09], [3.96, 9.82, 27.94], [7.64, 9.78, 27.96], [3.88, 4.29, 28.22], [0.17, 4.35, 28.24], [5.83, 0.51, 27.92], [1.97, 8.94, 28.23], [1.96, 5.05, 28.29], [5.79, 3.82, 28.04], [1.95, 1.42, 27.83], [5.79, 8.23, 27.91], [3.39, 3.48, 26.61], [0.41, 3.44, 26.63], [5.98, 1.98, 26.32], [1.95, 2.12, 26.0], [0.47, 1.13, 25.36], [3.38, 1.12, 25.34]], "largest_force_eV_per_A": 0.012}, "notes_on_the_results": {"warnings": ["The slab of Ca₂Ta₂O₇ carries a field, by which its levels are put 0.13 eV higher at the interface than in its middle. The values are less sure for that.", "In the slab of Ca₂Ta₂O₇, the elements' potentials have shifted from the bulk's by amounts that differ by 0.47 eV, and their mean places its edges.", "Ca₂Ta₂O₇'s bare levels, and so the dipole, are those of its partly filled plane, and may be far from a real surface's. So may the line-up, where the crystals hardly bond."]}, "run_times": ["structure search with the learned potential PET-MAD and D3 (190 atoms): 779 s on 16 vCPUs (Intel Xeon).", "r²SCAN+rVV10 potentials and edges of a bulk crystal in our DFT code, 2 runs (2 to 22 atoms): 3 to 8 s each on 16 vCPUs (AMD EPYC).", "HSE06 band edges of a bulk crystal in our DFT code (2 atoms): 8 s on 16 vCPUs (Intel Xeon).", "HSE06 band edges of a bulk crystal in our DFT code (22 atoms): 15 s on 60 vCPUs (Intel Xeon).", "r²SCAN+rVV10 relaxation of a slab in our DFT code, 3 runs (80 to 190 atoms): 52 to 443 s each on 16 vCPUs (AMD EPYC, Intel Xeon).", "r²SCAN+rVV10 single point of a slab in our DFT code, 3 runs (80 to 190 atoms): 54 to 201 s each on 16 vCPUs (AMD EPYC)."]}